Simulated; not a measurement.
{"formula": "Li3Ra2TaN4", "space_group": "C2/c", "property": "Bader charges", "method": {"name": "r²SCAN, with Bader's analysis of the density", "program": "our DFT code", "known_error": "In our tests on over 100 crystals, our DFT code's and VASP's mean charges of an element differed by 0.01 e in the median, and by about 0.3 e at most, in perchlorates, where our DFT code's match a calculation with all the electrons."}, "notes": ["A Bader charge is not an oxidation state: in a salt it's usually smaller, and in an alloy it also counts how the atoms share the space.", "Our own script averages the atoms' charges, and gives any maximum of the density on a bond between two like atoms of a non-metal or metalloid to those atoms.", "The values leave out spin–orbit coupling.", "The remaining notes are on the crystal's structure and ground state.", "Nearly all the compounds of Ra from which the hull is built are copies of like elements' compounds, so a missing competing phase is likelier than usual.", "The gap in r²SCAN is typically 20 to 30% too narrow, by our tests."], "values": {"mean_charges_e": {"Li": 0.87, "Ra": 1.38, "Ta": 2.27, "N": -1.91}, "mean_basin_volumes_Å3": {"Li": 3.4, "Ra": 28.8, "Ta": 12.1, "N": 20.6}}, "structure": {"cell": {"a": 11.425, "b": 5.733, "c": 11.22, "beta": 117.93}, "sites": [["Li", "4e", 0, 0.0927, 0.25], ["Li", "8f", 0.1804, 0.2217, 0.5467], ["Ra", "8f", 0.1519, 0.2708, 0.1105], ["Ta", "4e", 0, 0.6171, 0.25], ["N", "8f", 0.0745, 0.1812, 0.6614], ["N", "8f", 0.1362, 0.4119, 0.3814]], "relaxed_in": "r²SCAN", "starting_structure": "a guess, made by putting other elements into another crystal's structure, with its cell estimated from like compounds, by learned potentials and a fit to DFT's volumes"}, "ground_state": {"method": "r²SCAN", "program": "our DFT code", "energy_above_hull_meV_per_atom": 11, "magnetic_order": "none"}, "run_times": {"this_property": ["Our DFT code, r²SCAN single point with Bader charges (20 atoms, 128 k-points): 27 s on 16 vCPUs (Intel Xeon)."]}}